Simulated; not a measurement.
{"formula": "RbRaNbS4", "space_group": "P2_1/m", "property": "orbital make-up of the electronic states", "method": {"name": "r²SCAN+rVV10, with Löwdin's projections of the states", "program": "our DFT code", "known_error": "In our tests on 61 crystals, our DFT code and VASP agreed within 0.05 eV on a centre and 1 point on a share nine times in ten, but another choice of orbitals often changes a share by 10 to 60% of itself, and typically moves a centre by 0.1 eV, or by 0.3 for an early metal's d and 0.7 for a metal's p."}, "notes": ["Our DFT code projects the states on free atoms' orbitals, made orthogonal by Löwdin's method, and our own script averages over energy, so counts and shares are approximate.", "A shell's centre is the mean energy of the middle 80% of its filled states, over all its element's atoms, and its marks are the means around their 10% and 90% points. Its count includes its share of the bonds, so a formally empty shell has one too.", "Energies are from the valence-band top, and states are counted down to −17 eV. A shell may have gaps between its marks, so its centre is a mean and needn't be a level. Weight in a distant band can pull a mark far out, and the centre too.", "The shares of the highest filled and the lowest empty state are means over any states that are degenerate with them. Those within 0.3 eV can differ, since a flatter band nearby can outweigh that state.", "The rest of the states lies in shells that aren't named, such as most elements' outer s, or in no orbital, as between the atoms. Most metals' empty p shells aren't projected on, so their neighbours' counts and shares take in part of that weight.", "The empty d shell of Ra is projected on for the shares, and not for the counts.", "The d shell of Ra is wide enough to take in part of the neighbours' states, so its weight in the filled states can be too high.", "These states are calculated without spin–orbit coupling, which would split Rb 4p.", "The remaining notes are on the crystal's structure and ground state.", "Nearly all the compounds of Ra from which the hull is built are copies of like elements' compounds, so a missing competing phase is likelier than usual.", "The gap in r²SCAN+rVV10 is typically 20 to 30% too narrow, by our tests."], "values": {"filled_shells": {"Rb 4p": {"electrons_per_atom": 6.0, "centre_eV": -9.69, "lower_mark_eV": -9.9, "upper_mark_eV": -9.6}, "Nb 4d": {"electrons_per_atom": 3.9, "centre_eV": null, "lower_mark_eV": null, "upper_mark_eV": -1.6}, "S 3p": {"electrons_per_atom": 4.8, "centre_eV": -1.42, "lower_mark_eV": -2.5, "upper_mark_eV": -0.3}}, "shares_within_0.3_eV_of_the_valence_band_top_percent": {"S 3p": 94, "Ra 6d": 2, "Nb 4d": 1, "the rest": 3}, "shares_within_0.3_eV_of_the_conduction_band_bottom_percent": {"Nb 4d": 59, "S 3p": 24, "Ra 6d": 8, "the rest": 10}, "shares_of_the_highest_filled_state_percent": {"S 3p": 96, "Nb 4d": 1, "Ra 6d": 1, "the rest": 2}, "shares_of_the_lowest_empty_state_percent": {"Nb 4d": 62, "S 3p": 20, "Ra 6d": 8, "the rest": 11}}, "structure": {"cell": {"a": 7.173, "b": 6.984, "c": 9.264, "beta": 108.41}, "sites": [["Rb", "2e", 0.1905, 0.25, 0.422], ["Ra", "2e", 0.276, 0.25, 0.9572], ["Nb", "2e", 0.6929, 0.25, 0.7865], ["S", "2e", 0.8591, 0.25, 0.0429], ["S", "2e", 0.9046, 0.25, 0.6487], ["S", "4f", 0.5099, 0.0071, 0.2638]], "relaxed_in": "r²SCAN+rVV10", "starting_structure": "a guess, made by putting other elements into another crystal's structure, with its cell estimated from like compounds, by learned potentials and a fit to DFT's volumes"}, "ground_state": {"method": "r²SCAN+rVV10", "program": "our DFT code", "energy_above_hull_meV_per_atom": 0, "magnetic_order": "none"}, "notes_on_the_results": {"notes": ["Part of Nb 4d lies far down, among the s bands, which pull its lower mark down to −8.1 eV, and can pull its centre too, which comes out at −2.43 eV, so neither is given as a value.", "The highest energy at which Rb 4p holds most of the states is −9.47 eV, and the next band begins 6.65 eV above that."]}, "run_times": {"this_property": ["Our DFT code, r²SCAN+rVV10 single point with density of states, 2 runs (14 atoms, 48 k-points, 448-point k-mesh for the density of states): 81 s to 1.8 min each on 16 vCPUs (Intel Xeon).", "Of these, the runs added for the analysis of the shells (methods run: r²SCAN+rVV10) used 22 vCPU-minutes.", "Of these, the runs added for the analysis of the band edges (methods run: r²SCAN+rVV10) used 28 vCPU-minutes.", "A calculation may also rest on runs that weren't added for it."]}}